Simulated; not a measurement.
{"formula": "Ag3Mg2SbO6", "space_group": "P3_112", "property": "infrared spectrum", "method": {"name": "r²SCAN, from the harmonic vibrations at Γ and the Born charges", "program": "dft", "known_error": "In our tests of r²SCAN on 200 measured infrared and Raman lines of 41 crystals, half of the frequencies were within 1.6% and nine in ten within 7%, soft ones worst, but no intensity was compared with a measurement."}, "notes": ["By symmetry, the optical modes are 15A1, seen in Raman spectra alone; 20A2, seen in infrared spectra alone; and 35E, seen in both Raman and infrared spectra.", "Only a few kinds of bond are examined in naming a mode's motion, so it may also stretch others.", "The lines are at their harmonic, transverse frequencies. Stability away from Γ wasn't calculated. Intensities are areas, averaged over directions and for a mole of the formula as it's written. A relative one has the largest as 100, and is null where symmetry forbids the line. Brackets give the direction of the field that is absorbed. Only the main shares of the kinetic energy are given.", "The values leave out spin–orbit coupling.", "The remaining notes are on the crystal's structure and ground state.", "r²SCAN puts Cu's and Ag's filled d levels too high, so such a compound's gap is typically 0.8 to 1.5 eV too narrow, and can close."], "values": {"infrared_active_lines": 55, "strongest_line_cm-1": 600, "its_intensity_km_per_mol": 2183, "total_intensity_km_per_mol": 6381, "highest_polar_longitudinal_frequency_cm-1": 727, "lines": [{"frequency_cm-1": 25, "symmetry": "A2 (∥ c)", "relative_intensity": 0, "raman_active": false, "kinetic_energy": "Sb 32%, Ag 31%, O 25%"}, {"frequency_cm-1": 26, "symmetry": "E (⊥ c)", "relative_intensity": 0, "raman_active": true, "kinetic_energy": "Ag 32%, Sb 31%, O 25%"}, {"frequency_cm-1": 26, "symmetry": "A1", "relative_intensity": null, "raman_active": true, "kinetic_energy": "Ag 32%, Sb 31%, O 25%"}, {"frequency_cm-1": 69, "symmetry": "A2 (∥ c)", "relative_intensity": 0, "raman_active": false, "kinetic_energy": "Ag 69%"}, {"frequency_cm-1": 69, "symmetry": "E (⊥ c)", "relative_intensity": 0, "raman_active": true, "kinetic_energy": "Ag 69%"}, {"frequency_cm-1": 69, "symmetry": "A1", "relative_intensity": null, "raman_active": true, "kinetic_energy": "Ag 68%"}, {"frequency_cm-1": 81, "symmetry": "A2 (∥ c)", "relative_intensity": 0, "raman_active": false, "kinetic_energy": "Ag 99%"}, {"frequency_cm-1": 81, "symmetry": "E (⊥ c)", "relative_intensity": 0, "raman_active": true, "kinetic_energy": "Ag 98%"}, {"frequency_cm-1": 84, "symmetry": "E (⊥ c)", "relative_intensity": 0, "raman_active": true, "kinetic_energy": "Ag 99%"}, {"frequency_cm-1": 84, "symmetry": "A1", "relative_intensity": null, "raman_active": true, "kinetic_energy": "Ag 100%"}, {"frequency_cm-1": 88, "symmetry": "E (⊥ c)", "relative_intensity": 1, "raman_active": true, "kinetic_energy": "Ag 47%, Sb 26%, O 16%"}, {"frequency_cm-1": 92, "symmetry": "A2 (∥ c)", "relative_intensity": 0, "raman_active": false, "kinetic_energy": "Ag 98%"}, {"frequency_cm-1": 92, "symmetry": "E (⊥ c)", "relative_intensity": 0, "raman_active": true, "kinetic_energy": "Ag 97%"}, {"frequency_cm-1": 95, "symmetry": "E (⊥ c)", "relative_intensity": 0, "raman_active": true, "kinetic_energy": "Ag 99%"}, {"frequency_cm-1": 96, "symmetry": "A1", "relative_intensity": null, "raman_active": true, "kinetic_energy": "Ag 100%"}, {"frequency_cm-1": 136, "symmetry": "E (⊥ c)", "relative_intensity": 0, "raman_active": true, "kinetic_energy": "Ag 59%, Sb 26%"}, {"frequency_cm-1": 149, "symmetry": "A2 (∥ c)", "relative_intensity": 0, "raman_active": false, "kinetic_energy": "Ag 88%"}, {"frequency_cm-1": 150, "symmetry": "E (⊥ c)", "relative_intensity": 0, "raman_active": true, "kinetic_energy": "Ag 88%"}, {"frequency_cm-1": 151, "symmetry": "E (⊥ c)", "relative_intensity": 0, "raman_active": true, "kinetic_energy": "Ag 88%"}, {"frequency_cm-1": 151, "symmetry": "A2 (∥ c)", "relative_intensity": 0, "raman_active": false, "kinetic_energy": "Ag 88%"}, {"frequency_cm-1": 190, "symmetry": "E (⊥ c)", "relative_intensity": 0, "raman_active": true, "kinetic_energy": "Sb 53%, Mg 27%"}, {"frequency_cm-1": 191, "symmetry": "A2 (∥ c)", "relative_intensity": 0, "raman_active": false, "kinetic_energy": "Sb 55%, Mg 33%"}, {"frequency_cm-1": 218, "symmetry": "E (⊥ c)", "relative_intensity": 0, "raman_active": true, "kinetic_energy": "Mg 82%, O 17%"}, {"frequency_cm-1": 218, "symmetry": "A2 (∥ c)", "relative_intensity": 0, "raman_active": false, "kinetic_energy": "Mg 82%, O 17%"}, {"frequency_cm-1": 275, "symmetry": "E (⊥ c)", "relative_intensity": 0, "raman_active": true, "kinetic_energy": "Mg 53%, Ag 23%"}, {"frequency_cm-1": 319, "symmetry": "A2 (∥ c)", "relative_intensity": 0, "raman_active": false, "kinetic_energy": "Mg 45%, Ag 37%"}, {"frequency_cm-1": 332, "symmetry": "A2 (∥ c)", "relative_intensity": 0, "raman_active": false, "kinetic_energy": "O 38%, Sb 34%, Mg 28%"}, {"frequency_cm-1": 332, "symmetry": "E (⊥ c)", "relative_intensity": 0, "raman_active": true, "kinetic_energy": "O 36%, Sb 33%, Mg 30%"}, {"frequency_cm-1": 332, "symmetry": "E (⊥ c)", "relative_intensity": 0, "raman_active": true, "kinetic_energy": "O 38%, Sb 34%, Mg 28%"}, {"frequency_cm-1": 333, "symmetry": "A1", "relative_intensity": null, "raman_active": true, "kinetic_energy": "O 36%, Sb 35%, Mg 29%"}, {"frequency_cm-1": 337, "symmetry": "E (⊥ c)", "relative_intensity": 0, "raman_active": true, "kinetic_energy": "O 97%"}, {"frequency_cm-1": 342, "symmetry": "A1", "relative_intensity": null, "raman_active": true, "kinetic_energy": "O 98%"}, {"frequency_cm-1": 344, "symmetry": "A2 (∥ c)", "relative_intensity": 0, "raman_active": false, "kinetic_energy": "O 79%, Mg 19%"}, {"frequency_cm-1": 344, "symmetry": "E (⊥ c)", "relative_intensity": 0, "raman_active": true, "kinetic_energy": "O 81%, Mg 17%"}, {"frequency_cm-1": 348, "symmetry": "E (⊥ c)", "relative_intensity": 0, "raman_active": true, "kinetic_energy": "O 91%"}, {"frequency_cm-1": 351, "symmetry": "A2 (∥ c)", "relative_intensity": 0, "raman_active": false, "kinetic_energy": "O 89%"}, {"frequency_cm-1": 386, "symmetry": "E (⊥ c)", "relative_intensity": 2, "raman_active": true, "kinetic_energy": "Mg 73%, O 26%"}, {"frequency_cm-1": 386, "symmetry": "A1", "relative_intensity": null, "raman_active": true, "kinetic_energy": "Mg 71%, O 28%"}, {"frequency_cm-1": 387, "symmetry": "E (⊥ c)", "relative_intensity": 4, "raman_active": true, "kinetic_energy": "Mg 87%"}, {"frequency_cm-1": 387, "symmetry": "A1", "relative_intensity": null, "raman_active": true, "kinetic_energy": "Mg 64%, O 35%"}, {"frequency_cm-1": 391, "symmetry": "A2 (∥ c)", "relative_intensity": 0, "raman_active": false, "kinetic_energy": "Mg 88%"}, {"frequency_cm-1": 393, "symmetry": "E (⊥ c)", "relative_intensity": 18, "raman_active": true, "kinetic_energy": "Mg 66%, O 32%"}, {"frequency_cm-1": 395, "symmetry": "E (⊥ c)", "relative_intensity": 27, "raman_active": true, "kinetic_energy": "Mg 51%, O 47%"}, {"frequency_cm-1": 395, "symmetry": "A2 (∥ c)", "relative_intensity": 0, "raman_active": false, "kinetic_energy": "Mg 52%, O 47%"}, {"frequency_cm-1": 414, "symmetry": "A1", "relative_intensity": null, "raman_active": true, "kinetic_energy": "O 97%"}, {"frequency_cm-1": 415, "symmetry": "E (⊥ c)", "relative_intensity": 2, "raman_active": true, "kinetic_energy": "O 99%"}, {"frequency_cm-1": 421, "symmetry": "A1", "relative_intensity": null, "raman_active": true, "kinetic_energy": "O 79%"}, {"frequency_cm-1": 428, "symmetry": "E (⊥ c)", "relative_intensity": 32, "raman_active": true, "kinetic_energy": "O 77%"}, {"frequency_cm-1": 436, "symmetry": "E (⊥ c)", "relative_intensity": 63, "raman_active": true, "kinetic_energy": "O 77%"}, {"frequency_cm-1": 440, "symmetry": "A2 (∥ c)", "relative_intensity": 0, "raman_active": false, "kinetic_energy": "O 76%"}, {"frequency_cm-1": 486, "symmetry": "A2 (∥ c)", "relative_intensity": 21, "raman_active": false, "kinetic_energy": "O 89%"}, {"frequency_cm-1": 495, "symmetry": "E (⊥ c)", "relative_intensity": 0, "raman_active": true, "kinetic_energy": "O 95%"}, {"frequency_cm-1": 498, "symmetry": "A1", "relative_intensity": null, "raman_active": true, "kinetic_energy": "O 99%"}, {"frequency_cm-1": 500, "symmetry": "E (⊥ c)", "relative_intensity": 0, "raman_active": true, "kinetic_energy": "O 99%"}, {"frequency_cm-1": 501, "symmetry": "A2 (∥ c)", "relative_intensity": 2, "raman_active": false, "kinetic_energy": "O 98%"}, {"frequency_cm-1": 502, "symmetry": "E (⊥ c)", "relative_intensity": 0, "raman_active": true, "kinetic_energy": "O 95%"}, {"frequency_cm-1": 533, "symmetry": "A1", "relative_intensity": null, "raman_active": true, "kinetic_energy": "O 98%", "motion": "stretches Ag–O and Sb–O"}, {"frequency_cm-1": 537, "symmetry": "A1", "relative_intensity": null, "raman_active": true, "kinetic_energy": "O 100%"}, {"frequency_cm-1": 543, "symmetry": "E (⊥ c)", "relative_intensity": 0, "raman_active": true, "kinetic_energy": "O 97%", "motion": "stretches Ag–O and Sb–O"}, {"frequency_cm-1": 543, "symmetry": "E (⊥ c)", "relative_intensity": 0, "raman_active": true, "kinetic_energy": "O 98%"}, {"frequency_cm-1": 561, "symmetry": "E (⊥ c)", "relative_intensity": 0, "raman_active": true, "kinetic_energy": "O 95%", "motion": "stretches Ag–O"}, {"frequency_cm-1": 574, "symmetry": "A2 (∥ c)", "relative_intensity": 0, "raman_active": false, "kinetic_energy": "O 94%", "motion": "stretches Ag–O"}, {"frequency_cm-1": 600, "symmetry": "A2 (∥ c)", "relative_intensity": 100, "raman_active": false, "kinetic_energy": "O 84%", "motion": "stretches Sb–O and Ag–O"}, {"frequency_cm-1": 620, "symmetry": "A1", "relative_intensity": null, "raman_active": true, "kinetic_energy": "O 96%", "motion": "stretches Sb–O and Ag–O"}, {"frequency_cm-1": 628, "symmetry": "E (⊥ c)", "relative_intensity": 9, "raman_active": true, "kinetic_energy": "O 95%", "motion": "stretches Sb–O and Ag–O"}, {"frequency_cm-1": 640, "symmetry": "E (⊥ c)", "relative_intensity": 9, "raman_active": true, "kinetic_energy": "O 94%", "motion": "stretches Sb–O and Ag–O"}, {"frequency_cm-1": 644, "symmetry": "A2 (∥ c)", "relative_intensity": 0, "raman_active": false, "kinetic_energy": "O 94%", "motion": "stretches Sb–O and Ag–O"}, {"frequency_cm-1": 681, "symmetry": "A1", "relative_intensity": null, "raman_active": true, "kinetic_energy": "O 100%", "motion": "stretches Ag–O and Sb–O"}, {"frequency_cm-1": 694, "symmetry": "E (⊥ c)", "relative_intensity": 0, "raman_active": true, "kinetic_energy": "O 94%", "motion": "stretches Ag–O and Sb–O"}, {"frequency_cm-1": 717, "symmetry": "E (⊥ c)", "relative_intensity": 0, "raman_active": true, "kinetic_energy": "O 84%", "motion": "stretches Ag–O and Sb–O"}]}, "structure": {"cell": {"a": 5.356, "c": 18.71}, "sites": [["Ag", "3a", 0.107, 0.893, "1/3"], ["Ag", "3a", 0.4441, 0.5559, "1/3"], ["Ag", "3a", 0.7813, 0.2187, "1/3"], ["Mg", "3b", 0.4451, 0.5549, "5/6"], ["Mg", "3b", 0.7784, 0.2216, "5/6"], ["Sb", "3b", 0.1118, 0.8882, "5/6"], ["O", "6c", 0.0957, 0.2079, 0.5549], ["O", "6c", 0.1118, 0.5424, 0.1117], ["O", "6c", 0.4314, 0.2074, 0.8883]], "relaxed_in": "r²SCAN", "starting_structure": "a guess, made by putting other elements into another crystal's structure, and relaxing or resizing it with learned potentials"}, "ground_state": {"method": "r²SCAN", "program": "dft", "energy_above_hull_meV_per_atom": 0, "magnetic_order": "none"}, "notes_on_the_results": {"notes": ["The Born charges, as means over directions and each element's atoms, are 1.09 for Ag, 2.11 for Mg, 4.63 for Sb and −2.02 for O. A line's dipole needn't follow from the mean Born charges, since their principal values run from 0.61 to 1.87 for Ag and from −2.57 to −1.57 for O."]}, "run_times": {"this_property": ["r²SCAN DFPT Γ-point phonons, permittivity and Born charges with their ground state (36 atoms, 75 k-points, further k-points of its own for the field's response): 11 min on 16 vCPUs (Intel Xeon)."]}}